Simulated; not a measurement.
{"property": "segregation of a dopant, solute or vacancy to a planar fault", "host": "BN", "host_structure": "zinc-blende", "fault": "coherent twin boundary on (1 1 1)", "guest": "interstitial Na, at a charge of +1", "series": ["Interstitials at the coherent twin boundary on (1 1 1) in zinc-blende BN"], "definition": "A segregation energy is that of the cell with the guest at a site, less that with it at the reference, 8.1 Å from the fault's middle. A negative one means that the fault binds the guest. The twin is a rotated one, which keeps the crystal's polarity. The cell has a uniform background of opposite charge, and no free carriers. The record is for this charge alone, which needn't be the stable one. The fault is polar: in r²SCAN an electron's potential energy steps by +0.04 eV across it, as the height rises towards the cation face. So a positive guest lies 0.040 eV higher anywhere below the fault, until free carriers screen the step. Its energies are shifted to count from the crystal on the other side, with the repeated cell's own field taken out. Every method takes r²SCAN's step, so they agree more than they otherwise would.", "method": "r²SCAN, with plane waves and PAW, in a fixed periodic cell of 384 sites, in which the faults lie 17 Å apart and the guest 8.8 Å from its images. The learned potential PET-MAD, which knows no charge, relaxed 46 starts, in the empty spheres and bonds near the fault and far from it. r²SCAN relaxed every atom from 23 starts, among them the potential's lowest forms, shaken and without symmetry. The plane waves faded out smoothly about a cutoff of 510 eV, with Gaussian smearing of 0.01 eV, and energies are taken to zero width. The k-mesh was 3×3×1, shifted off Γ. The DFT code's search for lower electronic states ran on each final structure, and included magnetic ones. HSE06 and PBEsol repeated the main sites as single points on r²SCAN's structures, at 480 and 480 eV. The structures were scaled by 0.999 for PBEsol, which brings the pure host to that functional's own volume. There is no spin–orbit coupling, and no vibration or temperature. Neighbours are listed out to 1.91 Å, or to 1.22 times the nearest one's distance if that is more.", "known_errors": "No segregation energy has been checked against a measurement. Wider or longer cells moved ten guests' energies by 0.003 eV (3%) on average, and at most by 0.019. A search with about three times the starts, and harder shakes, changed one of 32 cases drawn at random by over 0.01 eV: an interstitial H, by 0.08. None of those guests had a lone pair.", "segregation_energy_on_the_lowest_site_found_in_the_fault's_own_layers_eV": {"r2SCAN": -1.967, "HSE06": -1.95, "PBEsol": -1.931}, "agreement": "The methods agree on the sign. They span 0.036, or 2% of their mean size.", "sites": [{"height_ang": -0.05, "segregation_energy_eV": {"r2SCAN": -1.967, "HSE06": -1.95, "PBEsol": -1.931}, "r2SCAN": {"neighbours_ang": "3 N at 1.825, 3 B at 1.834, 3 N at 1.994, 3 B at 2.121", "bader_charge_e": 0.76, "gap_on_a_mesh_that_misses_the_band_edges_eV": 4.61}}, {"height_ang": -1.84, "segregation_energy_eV": {"r2SCAN": 1.053}, "r2SCAN": {"neighbours_ang": "4 N at 1.746, 3 B at 1.974, 3 B at 1.988", "bader_charge_e": 0.74, "gap_on_a_mesh_that_misses_the_band_edges_eV": 4.42}}, {"height_ang": 1.86, "segregation_energy_eV": {"r2SCAN": -0.015}, "r2SCAN": {"neighbours_ang": "4 B at 1.786, 3 N at 1.904, 3 N at 1.915", "bader_charge_e": 0.75, "gap_on_a_mesh_that_misses_the_band_edges_eV": 4.59}}, {"height_ang": -2.33, "segregation_energy_eV": {"r2SCAN": 0.01}, "r2SCAN": {"neighbours_ang": "4 B at 1.787, 3 N at 1.902, 3 N at 1.917", "bader_charge_e": 0.75, "gap_on_a_mesh_that_misses_the_band_edges_eV": 4.33}}, {"height_ang": 2.34, "segregation_energy_eV": {"r2SCAN": 1.024}, "r2SCAN": {"neighbours_ang": "1 N at 1.743, 3 N at 1.748, 3 B at 1.971, 3 B at 1.988", "bader_charge_e": 0.74, "gap_on_a_mesh_that_misses_the_band_edges_eV": 4.57}}, {"height_ang": -3.93, "segregation_energy_eV": {"r2SCAN": 1.09}, "r2SCAN": {"neighbours_ang": "4 N at 1.746, 3 B at 1.973, 3 B at 1.987", "bader_charge_e": 0.74, "gap_on_a_mesh_that_misses_the_band_edges_eV": 4.34}}, {"height_ang": 3.94, "segregation_energy_eV": {"r2SCAN": -0.001}, "r2SCAN": {"neighbours_ang": "4 B at 1.786, 3 N at 1.904, 3 N at 1.915", "bader_charge_e": 0.75, "gap_on_a_mesh_that_misses_the_band_edges_eV": 4.35}}, {"height_ang": -4.42, "segregation_energy_eV": {"r2SCAN": 0.045}, "r2SCAN": {"neighbours_ang": "4 B at 1.786, 3 N at 1.904, 3 N at 1.914", "bader_charge_e": 0.75, "gap_on_a_mesh_that_misses_the_band_edges_eV": 4.26}}, {"height_ang": 4.43, "segregation_energy_eV": {"r2SCAN": 1.048}, "r2SCAN": {"neighbours_ang": "4 N at 1.746, 3 B at 1.973, 3 B at 1.987", "bader_charge_e": 0.74, "gap_on_a_mesh_that_misses_the_band_edges_eV": 4.41}}, {"height_ang": -6.01, "segregation_energy_eV": {"r2SCAN": 1.089}, "r2SCAN": {"neighbours_ang": "4 N at 1.746, 3 B at 1.973, 3 B at 1.987", "bader_charge_e": 0.74, "gap_on_a_mesh_that_misses_the_band_edges_eV": 4.31}}, {"height_ang": 8.11, "role": "the reference", "stands_at_eV": 0.0, "r2SCAN": {"neighbours_ang": "4 B at 1.786, 3 N at 1.904, 3 N at 1.915", "bader_charge_e": 0.75, "gap_on_a_mesh_that_misses_the_band_edges_eV": 4.24}}], "clean_fault_r2SCAN": {"energy_mJ_per_m2": 93.8, "expansion_along_the_normal_ang": 0.019, "volume_for_each_site_ang3": 5.89}, "perfect_crystal_r2SCAN": {"space_group": "F-43m (216)", "unstrained_cell_to_which_the_indices_refer": {"a_ang": 3.61, "b_ang": 3.61, "c_ang": 3.61, "alpha": 90.0, "beta": 90.0, "gamma": 90.0}, "bulk_modulus_at_fixed_shape_and_sites_GPa": 391, "unstrained_gap_eV": 5.0}, "structures_r2SCAN": {"about": "The atoms are those nearest the guest, in Å from it, with z along the fault's normal.", "cell_ang": [[7.657, -4.421, 0.0], [0.0, 8.842, 0.0], [0.0, 0.0, 33.382]], "at_a_height_of_-0.05_ang": ["Na 0.000 0.000 0.000", "N 1.374 0.793 0.903", "N 0.000 -1.586 0.903", "N -1.374 0.793 0.903", "B 1.426 0.823 -0.808", "B 0.000 -1.646 -0.808", "B -1.426 0.823 -0.808", "N -1.316 -0.760 -1.291", "N 0.000 1.520 -1.291", "N 1.316 -0.760 -1.291", "B -1.344 -0.776 1.447", "B 0.000 1.552 1.447", "B 1.344 -0.776 1.447"], "at_the_reference": ["Na 0.000 0.000 0.000", "B 0.000 0.000 1.786", "B -1.450 0.837 -0.621", "B 0.000 -1.675 -0.621", "B 1.450 0.837 -0.622", "N -1.349 0.779 1.095", "N 0.000 -1.558 1.095", "N 1.349 0.779 1.095", "N -1.342 -0.775 -1.125", "N 0.000 1.549 -1.125", "N 1.342 -0.775 -1.125"]}, "run_times": ["r²SCAN relaxation of the perfect crystal, in the DFT code (2 atoms): 6 s on 8 vCPUs (AMD EPYC).", "r²SCAN relaxation of a fault, with single points of it and of the perfect crystal, in the DFT code, 2 runs (32 to 68 atoms): 139 to 460 s each on 16 vCPUs (Intel Xeon).", "a search of a guest's sites and forms on the learned potential PET-MAD (384 atoms): 861 s on 32 vCPUs (AMD EPYC).", "r²SCAN runs of the wide cell without a guest, in the DFT code, 2 runs (384 atoms): 37 to 224 s each on 16 vCPUs (AMD EPYC, Intel Xeon).", "r²SCAN relaxation and single point of a guest at one site, in the DFT code, 23 runs (385 atoms): 440 to 1,916 s each on 16 vCPUs (AMD EPYC, Intel Xeon).", "HSE06 single points on r²SCAN's structures, in the DFT code (385 atoms): 2,324 s on 32 vCPUs (AMD EPYC).", "PBEsol search for the perfect crystal's volume, in the DFT code (2 atoms): 4 s on 8 vCPUs (AMD EPYC).", "PBEsol single points on r²SCAN's structures, in the DFT code, 2 runs (385 atoms): 186 to 223 s each on 16 vCPUs (AMD EPYC)."]}